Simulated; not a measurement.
{"formula": "CsLi3At4", "space_group": "Pm", "property": "Bader charges", "method": {"name": "r²SCAN+rVV10, with Bader's analysis of the density", "program": "our DFT code", "known_error": "In our tests on over 100 crystals, our DFT code's and VASP's mean charges of an element differed by 0.01 e in the median, and by about 0.3 e at most, in perchlorates, where our DFT code's match a calculation with all the electrons."}, "notes": ["Sites are numbered by element in the order of the structure's list, and are given only where an element's atoms differ by 0.05 e or more.", "A Bader charge is not an oxidation state: in a salt it's usually smaller, and in an alloy it also counts how the atoms share the space.", "Our own script averages the atoms' charges, and gives any maximum of the density on a bond between two like atoms of a non-metal or metalloid to those atoms.", "The values leave out spin–orbit coupling.", "The remaining notes are on the crystal's structure and ground state.", "Nearly all the compounds of At from which the hull is built are copies of like elements' compounds, so a missing competing phase is likelier than usual.", "Spin–orbit coupling, left out unless a result names it, is strong in At. In our r²SCAN tests it raised four astatides' formation energies by 0.2 eV per At atom, lowered KAtF₄'s by as much, and narrowed the astatides' gaps by up to 0.9 eV.", "The gap in r²SCAN+rVV10 is typically 20 to 30% too narrow, by our tests.", "With spin–orbit coupling a gap in r²SCAN+rVV10 is usually too narrow, so it needn't be nearer the real one than the gap without."], "structure": {"cell": {"a": 11.142, "b": 4.747, "c": 11.85, "beta": 92.56}, "sites": [["Cs", "1a", 0, 0, 0], ["Cs", "1a", 0.4398, 0, 0.1504], ["Li", "1a", 0.1112, 0, 0.3638], ["Li", "1a", 0.4895, 0, 0.5337], ["Li", "1a", 0.8475, 0, 0.6384], ["Li", "1b", 0.2004, 0.5, 0.6946], ["Li", "1b", 0.5638, 0.5, 0.8622], ["Li", "1b", 0.754, 0.5, 0.309], ["At", "1a", 0.2421, 0, 0.572], ["At", "1a", 0.6198, 0, 0.7423], ["At", "1a", 0.8616, 0, 0.3981], ["At", "1b", 0.1551, 0.5, 0.2352], ["At", "1b", 0.3155, 0.5, 0.9103], ["At", "1b", 0.5262, 0.5, 0.4071], ["At", "1b", 0.7182, 0.5, 0.0684], ["At", "1b", 0.9513, 0.5, 0.7352]], "relaxed_in": "r²SCAN+rVV10", "starting_structure": "a guess, made by putting other elements into another crystal's structure, with its cell estimated from like compounds, by learned potentials and a fit to DFT's volumes"}, "values": {"mean_charges_e": {"Cs": 0.81, "Li": 0.89, "At": -0.87}, "charges_of_unlike_sites_e": {"At1": -0.89, "At2": -0.89, "At3": -0.89, "At4": -0.84, "At5": -0.85, "At6": -0.86, "At7": -0.84, "At8": -0.86}, "mean_basin_volumes_Å3": {"Cs": 41.9, "Li": 4.3, "At": 64.3}}, "ground_state": {"method": "r²SCAN+rVV10", "program": "our DFT code", "energy_above_hull_meV_per_atom": 12, "magnetic_order": "none"}, "run_times": {"this_property": ["Our DFT code, r²SCAN+rVV10 single point with Bader charges (16 atoms, 72 k-points): 51 s on 16 vCPUs (Intel Xeon)."]}}